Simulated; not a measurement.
{"material": "Cmcm Ta₃N₅(001) on R-3m MgAl₂Se₄(0001)", "family": "junctions of semiconductors and insulators", "design": {"substrate": "MgAl2Se4", "film": "Ta3N5", "fit": 1}, "method": "One abrupt interface between two stoichiometric slabs in vacuum, at 0 K, with the film strained to the substrate. Indices are on the axes of each space group's standard setting. Each crystal was relaxed beforehand in r²SCAN+rVV10 in VASP. The learned potential PET-MAD ranked its faces and endings, and with D3 chose the arrangement, and but for magnetic metals and some other magnets set the film's thinning and inner displacements and each slab's far face, which DFT holds as they are. r²SCAN+rVV10 in our DFT code (PAW, 480 eV, dipole correction) relaxed up to 6 Å on each side of the interface, and the same atoms of each slab alone, for up to three pairs of endings. The values are those of the pair with the highest work of separation less the cost of its two cuts, which is the potential's less what the bare slabs gain in DFT. Band edges are those of the unstrained bulk crystals in HSE06, plus any spin–orbit shift from r²SCAN in VASP, lined up by the atoms' potentials in each slab's middle, and followed to the interface along any field there.", "check_against_measurements": {"summary": "The valence offsets were compared with published measurements on 103 pairs, whatever face was measured, and the conduction offsets on 40, many of them derived from measured gaps. They were 0.91 and 0.93 eV off (root mean square). Half of the valence offsets were within 0.38 eV, but 19 missed by over 1 eV, and the worst by 3.9 eV. Sorted afterwards, those with a face that is said to be made neutral by a partly filled plane, or with a warning of a field, did no better than predicting no change, and those with a gap of over 6 eV were about 1.2 eV off. The work and the dipole are unchecked. About a fifth of the library was added after this comparison: most of its magnets, ordered alloys and semimetals, every crystal of over 24 atoms, and those with Pr, Nd or a noble gas.", "properties": {"valence offset": {"bar": "missed, with a mean error in a change of 0.92 eV, against a bar of 0.35 and 1.76 for predicting no change", "least_change_taken_as_resolved": "0.95 eV"}, "conduction offset": {"bar": "missed, with a mean error in a change of 0.70 eV, against a bar of 0.35 and 1.42 for predicting no change", "least_change_taken_as_resolved": "0.95 eV"}}}, "known_limit": "Our DFT code often warns that a k-mesh, which is shifted off Γ, lacks the crystal's symmetry. For 107 bulk crystals with that warning, the HSE06 gaps were within 0.1 eV of VASP's. Its effect on the slabs is untested.", "warnings": ["Nothing tests how far the two crystals would react in time, or whether this interface could be grown. Other faces, endings or oxygen contents can give very different values."], "substrate": {"formula": "MgAl2Se4", "space_group": "R-3m", "lattice_lengths_A": [3.874, 3.874, 38.571], "face": "(0001)", "cells_in_the_ending": 1, "outer_planes_before_relaxing": "Se, Al at 1.1 Å", "on_the_relaxed_bare_face": "each element's outermost atom lies at a depth of 0.0 Å for Se, 1.1 Å for Al and 4.8 Å for Mg", "hse06_gap_eV": 1.96, "r2scan_rvv10_gap_without_spin_orbit_coupling_eV": 1.75, "spin_orbit_coupling_included": true, "bare_ionisation_energy_eV": 5.39, "bare_electron_affinity_eV": 3.43}, "film": {"formula": "Ta3N5", "space_group": "Cmcm", "lattice_lengths_A": [3.874, 10.24, 10.272], "face": "(001)", "cells_in_the_ending": 1, "outer_planes_before_relaxing": "TaN, N at 0.6 Å, TaN at 2.0 Å", "on_the_relaxed_bare_face": "each element's outermost atom lies at a depth of 0.0 Å for N and 0.2 Å for Ta", "note": "The lattice lengths are the unstrained crystal's, and the bare levels the strained film's.", "hse06_gap_eV": 2.24, "r2scan_rvv10_gap_without_spin_orbit_coupling_eV": 1.58, "spin_orbit_coupling_included": true, "bare_ionisation_energy_eV": 5.33, "bare_electron_affinity_eV": 3.09}, "fit": "4 cells of Ta₃N₅(001) on 6 of MgAl₂Se₄(0001), with [100] along [1-210], in 78.0 Å² and 244 atoms; the film is strained by +0.0% and −1.7% in the plane and +0.7% along its normal", "values": {"valence_offset_eV": 0.78, "conduction_offset_eV": 1.06, "work_of_separation_J_per_m2": 0.39, "shortest_distance_across_A": 3.01, "interface_dipole_eV": 0.72, "alignment": "staggered (type II), with the lower conduction edge in MgAl₂Se₄ and the higher valence edge in Ta₃N₅"}, "standard_errors": {}, "definitions": {"valence_offset_eV": "The film's valence edge less the substrate's.", "conduction_offset_eV": "The film's conduction edge less the substrate's.", "work_of_separation_J_per_m2": "The energy to part the interface into two relaxed slabs, with the film still strained.", "shortest_distance_across_A": "The shortest distance between an atom of the substrate and one of the film.", "interface_dipole_eV": "How far joining raises the film's levels against the substrate's, from where a common vacuum level puts them."}, "search": ["the learned potential PET-MAD, with D3's dispersion, relaxed 32 placings, and has a work of separation of 0.48 J/m² for this one", "MgAl₂Se₄ ends, before relaxing and in one cell of its face, in Se, Al at 1.1 Å", "Ta₃N₅ ends, before relaxing and in one cell of its face, in TaN, N at 0.6 Å, TaN at 2.0 Å"], "other_endings": [], "bonding": "shortest distance across 3.01 Å (Ta–Se, the film's atom first); contacts within 1.17 times their covalent radii and 0.7 Å of both atoms' shortest: Ta–Se 5.1 per nm² at 3.01–3.14 Å", "structure": {"cell_A": [[3.874, 0.0, 0.0], [0.0, 20.131, 0.0], [0.0, 0.0, 64.0]], "symbols": "Se Al Se Mg Se Al Se Se Al Se Mg Se Al Se Se Al Se Mg Se Al Se Se Al Se Mg Se Al Se Se Al Se Mg Se Al Se Se Al Se Mg Se Al Se Se Al Se Mg Se Al Se Se Al Se Mg Se Al Se Se Al Se Mg Se Al Se Se Al Se Mg Se Al Se Se Al Se Mg Se Al Se Se Al Se Mg Se Al Se Ta N N Ta N N N Ta Ta N N Ta N N N Ta Ta N N Ta N N N Ta Ta N N Ta N N N Ta Ta N N Ta N N N Ta Ta N N Ta N N N Ta Ta N N Ta N N N Ta Ta N N Ta N N N Ta Ta N N Ta N N N Ta Ta N N Ta N N N Ta Ta N N Ta N N N Ta Ta N N Ta N N N Ta Ta N N Ta N N N Ta Ta N N Ta N N N Ta Ta N N Ta N N N Ta Ta N N Ta N N N Ta Ta N N Ta N N N Ta Ta N N Ta N N N Ta Ta N N Ta N N N Ta Ta N N Ta N N N Ta", "substrate_atoms": 84, "positions_from_the_learned_potential_A": [[1.94, 1.1, 7.17], [0.0, 2.22, 8.23], [0.0, 2.24, 10.51], [1.94, 1.12, 11.95], [1.94, 3.36, 13.38], [3.87, 0.0, 15.66], [1.94, 1.12, 16.72], [1.94, 3.36, 20.04], [1.94, 1.12, 21.09], [1.94, 1.12, 23.37], [0.0, 0.0, 24.8], [0.06, 2.23, 26.29], [0.3, 2.25, 28.55], [0.19, 20.12, 29.59], [0.0, 4.46, 7.17], [1.94, 5.58, 8.23], [1.94, 5.59, 10.51], [3.87, 4.47, 11.95], [3.87, 6.71, 13.38], [1.94, 3.36, 15.66], [0.0, 4.47, 16.72], [3.87, 6.71, 20.04], [3.87, 4.47, 21.09], [0.0, 4.47, 23.37], [1.94, 3.36, 24.8], [1.94, 5.59, 26.24], [2.05, 5.67, 28.5], [2.26, 3.42, 29.56], [1.94, 7.81, 7.17], [0.0, 8.93, 8.23], [0.0, 8.95, 10.51], [1.94, 7.83, 11.95], [1.94, 10.07, 13.38], [3.87, 6.71, 15.66], [1.94, 7.83, 16.72], [1.94, 10.07, 20.04], [1.94, 7.83, 21.09], [1.94, 7.83, 23.37], [0.0, 6.71, 24.8], [3.83, 8.95, 26.25], [3.73, 8.91, 28.52], [0.09, 6.72, 29.6], [0.0, 11.17, 7.17], [1.94, 12.29, 8.23], [1.94, 12.3, 10.51], [3.87, 11.18, 11.95], [3.87, 13.42, 13.38], [1.94, 10.07, 15.66], [0.0, 11.18, 16.72], [3.87, 13.42, 20.04], [3.87, 11.18, 21.09], [0.0, 11.18, 23.37], [1.94, 10.07, 24.8], [1.88, 12.29, 26.29], [1.63, 12.31, 28.55], [1.74, 10.05, 29.59], [1.94, 14.52, 7.17], [0.0, 15.64, 8.23], [0.0, 15.66, 10.51], [1.94, 14.54, 11.95], [1.94, 16.78, 13.38], [3.87, 13.42, 15.66], [1.94, 14.54, 16.72], [1.94, 16.78, 20.04], [1.94, 14.54, 21.09], [1.94, 14.54, 23.37], [0.0, 13.42, 24.8], [3.87, 15.65, 26.24], [3.75, 15.74, 28.5], [3.53, 13.48, 29.56], [0.0, 17.88, 7.17], [1.94, 19.0, 8.23], [1.94, 19.01, 10.51], [3.87, 17.89, 11.95], [3.87, 20.13, 13.38], [1.94, 16.78, 15.66], [0.0, 17.89, 16.72], [3.87, 20.13, 20.04], [3.87, 17.89, 21.09], [0.0, 17.89, 23.37], [1.94, 16.78, 24.8], [1.98, 19.01, 26.25], [2.07, 18.98, 28.52], [1.83, 16.78, 29.6], [2.89, 14.01, 56.57], [0.95, 13.48, 56.83], [0.95, 10.74, 56.1], [0.95, 12.28, 54.97], [2.89, 13.01, 54.87], [0.96, 10.88, 53.47], [0.95, 13.51, 53.05], [2.89, 14.09, 52.86], [0.96, 11.77, 51.64], [2.89, 12.33, 51.49], [2.89, 14.98, 51.03], [2.89, 13.45, 49.68], [0.96, 12.8, 49.67], [2.89, 14.97, 48.32], [2.89, 12.33, 47.86], [0.96, 11.77, 47.7], [2.89, 14.1, 46.47], [0.95, 13.53, 46.33], [0.95, 10.89, 45.85], [0.95, 12.42, 44.5], [2.89, 13.07, 44.5], [0.96, 10.89, 43.15], [0.95, 13.53, 42.69], [2.89, 14.1, 42.54], [0.96, 11.77, 41.3], [2.89, 12.33, 41.15], [2.89, 14.98, 40.69], [2.89, 13.45, 39.34], [0.96, 12.8, 39.34], [2.89, 14.97, 37.99], [2.89, 12.33, 37.52], [0.96, 11.77, 37.37], [2.92, 14.1, 36.15], [0.99, 13.52, 35.98], [0.99, 10.88, 35.55], [1.04, 12.33, 34.08], [2.98, 13.04, 34.17], [0.99, 10.77, 32.95], [1.08, 13.49, 32.3], [3.0, 14.03, 32.43], [2.89, 3.95, 56.57], [0.95, 3.42, 56.83], [0.95, 0.67, 56.1], [0.95, 2.22, 54.97], [2.89, 2.94, 54.87], [0.96, 0.82, 53.47], [0.95, 3.45, 53.05], [2.89, 4.02, 52.86], [0.96, 1.7, 51.64], [2.89, 2.27, 51.49], [2.89, 4.91, 51.03], [2.89, 3.38, 49.68], [0.96, 2.73, 49.67], [2.89, 4.91, 48.32], [2.89, 2.27, 47.86], [0.96, 1.7, 47.7], [2.89, 4.03, 46.47], [0.95, 3.47, 46.33], [0.95, 0.83, 45.85], [0.95, 2.36, 44.5], [2.89, 3.0, 44.5], [0.96, 0.83, 43.15], [0.95, 3.47, 42.69], [2.89, 4.03, 42.54], [0.96, 1.7, 41.3], [2.89, 2.27, 41.15], [2.89, 4.91, 40.69], [2.89, 3.38, 39.34], [0.96, 2.73, 39.34], [2.89, 4.91, 37.99], [2.89, 2.27, 37.52], [0.96, 1.7, 37.37], [2.87, 4.03, 36.15], [0.92, 3.45, 35.98], [0.92, 0.81, 35.55], [0.87, 2.26, 34.08], [2.81, 2.97, 34.17], [0.92, 0.71, 32.94], [0.83, 3.43, 32.3], [2.78, 3.96, 32.43], [0.95, 19.05, 56.57], [2.89, 18.51, 56.83], [2.89, 15.77, 56.1], [2.89, 17.32, 54.97], [0.96, 18.04, 54.87], [2.89, 15.91, 53.47], [2.89, 18.54, 53.05], [0.96, 19.12, 52.86], [2.89, 16.8, 51.64], [0.96, 17.37, 51.49], [0.96, 20.01, 51.03], [0.96, 18.48, 49.68], [2.89, 17.83, 49.67], [0.95, 20.01, 48.32], [0.96, 17.37, 47.86], [2.89, 16.8, 47.7], [0.95, 19.13, 46.47], [2.89, 18.56, 46.33], [2.89, 15.92, 45.85], [2.89, 17.45, 44.5], [0.95, 18.1, 44.5], [2.89, 15.93, 43.15], [2.89, 18.57, 42.69], [0.95, 19.13, 42.54], [2.89, 16.8, 41.3], [0.96, 17.37, 41.15], [0.96, 20.01, 40.69], [0.96, 18.48, 39.34], [2.89, 17.83, 39.34], [0.95, 20.01, 37.99], [0.96, 17.37, 37.52], [2.89, 16.8, 37.37], [0.94, 19.12, 36.14], [2.87, 18.54, 35.95], [2.88, 15.92, 35.53], [2.87, 17.34, 34.01], [0.92, 18.06, 34.12], [2.99, 15.8, 32.86], [2.83, 18.55, 32.23], [0.9, 19.11, 32.42], [0.95, 8.98, 56.57], [2.89, 8.45, 56.83], [2.89, 5.71, 56.1], [2.89, 7.25, 54.97], [0.96, 7.98, 54.87], [2.89, 5.85, 53.47], [2.89, 8.48, 53.05], [0.96, 9.05, 52.86], [2.89, 6.74, 51.64], [0.96, 7.3, 51.49], [0.96, 9.94, 51.03], [0.96, 8.41, 49.68], [2.89, 7.76, 49.67], [0.95, 9.94, 48.32], [0.96, 7.3, 47.86], [2.89, 6.74, 47.7], [0.95, 9.07, 46.47], [2.89, 8.5, 46.33], [2.89, 5.86, 45.85], [2.89, 7.39, 44.5], [0.95, 8.04, 44.5], [2.89, 5.86, 43.15], [2.89, 8.5, 42.69], [0.95, 9.06, 42.54], [2.89, 6.74, 41.3], [0.96, 7.3, 41.15], [0.96, 9.94, 40.69], [0.96, 8.41, 39.34], [2.89, 7.76, 39.34], [0.95, 9.94, 37.99], [0.96, 7.3, 37.52], [2.89, 6.74, 37.37], [0.97, 9.05, 36.14], [2.91, 8.48, 35.95], [2.91, 5.85, 35.53], [2.92, 7.28, 34.01], [0.99, 8.0, 34.12], [2.8, 5.73, 32.86], [2.96, 8.49, 32.23], [1.01, 9.05, 32.42]], "relaxed_positions_A": [[1.94, 1.1, 7.17], [0.0, 2.22, 8.23], [0.0, 2.24, 10.51], [1.94, 1.12, 11.95], [1.94, 3.36, 13.38], [3.87, 0.0, 15.66], [1.94, 1.12, 16.72], [1.94, 3.36, 20.04], [1.94, 1.12, 21.09], [1.94, 1.12, 23.37], [0.0, 0.0, 24.8], [0.06, 2.23, 26.26], [0.27, 2.25, 28.54], [0.15, 20.14, 29.58], [0.0, 4.46, 7.17], [1.94, 5.58, 8.23], [1.94, 5.59, 10.51], [3.87, 4.47, 11.95], [3.87, 6.71, 13.38], [1.94, 3.36, 15.66], [0.0, 4.47, 16.72], [3.87, 6.71, 20.04], [3.87, 4.47, 21.09], [0.0, 4.47, 23.37], [1.94, 3.36, 24.8], [1.95, 5.59, 26.23], [2.06, 5.67, 28.51], [2.24, 3.42, 29.53], [1.94, 7.81, 7.17], [0.0, 8.93, 8.23], [0.0, 8.95, 10.51], [1.94, 7.83, 11.95], [1.94, 10.07, 13.38], [3.87, 6.71, 15.66], [1.94, 7.83, 16.72], [1.94, 10.07, 20.04], [1.94, 7.83, 21.09], [1.94, 7.83, 23.37], [0.0, 6.71, 24.8], [3.83, 8.95, 26.25], [3.77, 8.93, 28.53], [0.1, 6.73, 29.61], [0.0, 11.17, 7.17], [1.94, 12.29, 8.23], [1.94, 12.3, 10.51], [3.87, 11.18, 11.95], [3.87, 13.42, 13.38], [1.94, 10.07, 15.66], [0.0, 11.18, 16.72], [3.87, 13.42, 20.04], [3.87, 11.18, 21.09], [0.0, 11.18, 23.37], [1.94, 10.07, 24.8], [1.88, 12.29, 26.26], [1.66, 12.32, 28.54], [1.77, 10.08, 29.58], [1.94, 14.52, 7.17], [0.0, 15.64, 8.23], [0.0, 15.66, 10.51], [1.94, 14.54, 11.95], [1.94, 16.78, 13.38], [3.87, 13.42, 15.66], [1.94, 14.54, 16.72], [1.94, 16.78, 20.04], [1.94, 14.54, 21.09], [1.94, 14.54, 23.37], [0.0, 13.42, 24.8], [3.86, 15.66, 26.23], [3.74, 15.74, 28.51], [3.56, 13.48, 29.53], [0.0, 17.88, 7.17], [1.94, 19.0, 8.23], [1.94, 19.01, 10.51], [3.87, 17.89, 11.95], [3.87, 20.13, 13.38], [1.94, 16.78, 15.66], [0.0, 17.89, 16.72], [3.87, 20.13, 20.04], [3.87, 17.89, 21.09], [0.0, 17.89, 23.37], [1.94, 16.78, 24.8], [1.98, 19.01, 26.25], [2.04, 18.99, 28.53], [1.83, 16.79, 29.61], [2.89, 14.02, 56.57], [0.95, 13.48, 56.83], [0.96, 10.74, 56.1], [0.96, 12.29, 54.97], [2.89, 13.01, 54.87], [0.96, 10.88, 53.47], [0.96, 13.52, 53.06], [2.89, 14.09, 52.86], [0.96, 11.77, 51.64], [2.89, 12.34, 51.49], [2.89, 14.98, 51.03], [2.9, 13.45, 49.68], [0.96, 12.8, 49.68], [2.89, 14.98, 48.33], [2.89, 12.34, 47.86], [0.96, 11.77, 47.71], [2.89, 14.1, 46.47], [0.96, 13.54, 46.33], [0.96, 10.89, 45.85], [0.96, 12.42, 44.5], [2.89, 13.07, 44.51], [0.96, 10.9, 43.16], [0.96, 13.54, 42.69], [2.89, 14.1, 42.55], [0.96, 11.77, 41.3], [2.89, 12.34, 41.15], [2.89, 14.98, 40.69], [2.9, 13.45, 39.34], [0.96, 12.8, 39.34], [2.89, 14.98, 37.99], [2.89, 12.34, 37.52], [0.96, 11.77, 37.37], [2.92, 14.08, 36.17], [0.99, 13.53, 35.97], [0.99, 10.88, 35.55], [1.04, 12.3, 34.09], [2.97, 13.04, 34.16], [0.98, 10.78, 32.91], [1.08, 13.49, 32.29], [3.0, 14.02, 32.44], [2.89, 3.95, 56.57], [0.95, 3.42, 56.83], [0.96, 0.68, 56.1], [0.96, 2.22, 54.97], [2.89, 2.95, 54.87], [0.96, 0.82, 53.47], [0.96, 3.45, 53.06], [2.89, 4.02, 52.86], [0.96, 1.71, 51.64], [2.89, 2.27, 51.49], [2.89, 4.91, 51.03], [2.9, 3.38, 49.68], [0.96, 2.74, 49.68], [2.89, 4.91, 48.33], [2.89, 2.27, 47.86], [0.96, 1.71, 47.71], [2.89, 4.04, 46.47], [0.96, 3.47, 46.33], [0.96, 0.83, 45.85], [0.96, 2.36, 44.5], [2.89, 3.01, 44.51], [0.96, 0.83, 43.16], [0.96, 3.47, 42.69], [2.89, 4.04, 42.55], [0.96, 1.71, 41.3], [2.89, 2.27, 41.15], [2.89, 4.91, 40.69], [2.9, 3.38, 39.34], [0.96, 2.74, 39.34], [2.89, 4.91, 37.99], [2.89, 2.27, 37.52], [0.96, 1.71, 37.37], [2.87, 4.02, 36.17], [0.93, 3.46, 35.97], [0.92, 0.82, 35.55], [0.88, 2.24, 34.09], [2.82, 2.97, 34.16], [0.93, 0.72, 32.91], [0.84, 3.43, 32.29], [2.78, 3.96, 32.44], [0.96, 19.05, 56.57], [2.89, 18.52, 56.83], [2.89, 15.77, 56.1], [2.89, 17.32, 54.97], [0.96, 18.05, 54.87], [2.9, 15.92, 53.47], [2.89, 18.55, 53.06], [0.96, 19.12, 52.86], [2.9, 16.8, 51.64], [0.96, 17.37, 51.49], [0.96, 20.01, 51.03], [0.96, 18.48, 49.68], [2.89, 17.83, 49.68], [0.95, 20.01, 48.33], [0.96, 17.37, 47.86], [2.9, 16.81, 47.71], [0.96, 19.13, 46.47], [2.89, 18.57, 46.33], [2.89, 15.93, 45.85], [2.89, 17.46, 44.5], [0.96, 18.1, 44.51], [2.9, 15.93, 43.16], [2.89, 18.57, 42.69], [0.96, 19.13, 42.55], [2.9, 16.8, 41.3], [0.96, 17.37, 41.15], [0.96, 20.01, 40.69], [0.96, 18.48, 39.34], [2.89, 17.83, 39.34], [0.95, 20.01, 37.99], [0.96, 17.37, 37.52], [2.9, 16.81, 37.37], [0.95, 19.11, 36.16], [2.88, 18.55, 35.95], [2.88, 15.92, 35.54], [2.88, 17.31, 34.05], [0.94, 18.06, 34.13], [2.99, 15.81, 32.84], [2.85, 18.55, 32.24], [0.92, 19.09, 32.44], [0.96, 8.99, 56.57], [2.89, 8.45, 56.83], [2.89, 5.71, 56.1], [2.89, 7.25, 54.97], [0.96, 7.98, 54.87], [2.9, 5.85, 53.47], [2.89, 8.48, 53.06], [0.96, 9.06, 52.86], [2.9, 6.74, 51.64], [0.96, 7.31, 51.49], [0.96, 9.95, 51.03], [0.96, 8.42, 49.68], [2.89, 7.77, 49.68], [0.95, 9.95, 48.33], [0.96, 7.3, 47.86], [2.9, 6.74, 47.71], [0.96, 9.07, 46.47], [2.89, 8.5, 46.33], [2.89, 5.86, 45.85], [2.89, 7.39, 44.5], [0.96, 8.04, 44.51], [2.9, 5.86, 43.16], [2.89, 8.51, 42.69], [0.96, 9.07, 42.55], [2.9, 6.74, 41.3], [0.96, 7.31, 41.15], [0.96, 9.95, 40.69], [0.96, 8.42, 39.34], [2.89, 7.77, 39.34], [0.95, 9.95, 37.99], [0.96, 7.3, 37.52], [2.9, 6.74, 37.37], [0.97, 9.04, 36.16], [2.91, 8.49, 35.95], [2.91, 5.85, 35.54], [2.91, 7.24, 34.05], [0.98, 7.99, 34.13], [2.8, 5.74, 32.84], [2.94, 8.48, 32.24], [0.99, 9.03, 32.44]], "largest_force_eV_per_A": 0.072}, "run_times": ["structure search with the learned potential PET-MAD and D3 (244 atoms): 398 s on 16 vCPUs (Intel Xeon).", "r²SCAN+rVV10 potentials and edges of a bulk crystal in our DFT code, 2 runs (7 to 16 atoms): 6 to 10 s each on 16 vCPUs (AMD EPYC).", "HSE06 band edges of a bulk crystal in our DFT code, 2 runs (7 to 16 atoms): 10 to 13 s each on 16 vCPUs (AMD EPYC).", "r²SCAN+rVV10 relaxation of a slab in our DFT code, 3 runs (84 to 244 atoms): 125 to 1,135 s each on 16 vCPUs (AMD EPYC).", "r²SCAN+rVV10 single point of a slab in our DFT code (244 atoms): 394 s on 60 vCPUs (Intel Xeon).", "r²SCAN+rVV10 single point of a slab in our DFT code, 2 runs (84 to 160 atoms): 73 to 188 s each on 16 vCPUs (AMD EPYC)."]}